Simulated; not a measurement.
{"formula": "RaGaAtO6", "space_group": "P312", "property": "orbital make-up of the electronic states", "method": {"name": "r²SCAN, with Löwdin's projections of the states", "program": "our DFT code", "known_error": "In our tests on 61 crystals, our DFT code and VASP agreed within 0.05 eV on a centre and 1 point on a share nine times in ten, but another choice of orbitals often changes a share by 10 to 60% of itself, and typically moves a centre by 0.1 eV, or by 0.3 for an early metal's d and 0.7 for a metal's p."}, "notes": ["Our DFT code projects the states on free atoms' orbitals, made orthogonal by Löwdin's method, and our own script averages over energy, so counts and shares are approximate.", "A shell's centre is the mean energy of the middle 80% of its filled states, over all its element's atoms, and its marks are the means around their 10% and 90% points. Its count includes its share of the bonds, so a formally empty shell has one too.", "What a shell has below the lowest energy that is counted, as in the 2s bands of N, O and F, is left out, so its count can be short.", "Energies are from the valence-band top, and states are counted down to −12 eV, or −17 for Ga 4s. A shell may have gaps between its marks, so its centre is a mean and needn't be a level. Weight in a distant band can pull a mark far out, and the centre too.", "The shares of the highest filled and the lowest empty state are means over any states that are degenerate with them. Those within 0.3 eV can differ, since a flatter band nearby can outweigh that state.", "The rest of the states lies in shells that aren't named, such as most elements' outer s, or in no orbital, as between the atoms. Most metals' empty p shells aren't projected on, so their neighbours' counts and shares take in part of that weight.", "The empty d shell of Ra is projected on for the shares, and not for the counts.", "The d shell of Ra is wide enough to take in part of the neighbours' states, so its weight in the filled states can be too high.", "These states are calculated without spin–orbit coupling, which would split At 6p.", "The remaining notes are on the crystal's structure and ground state.", "Nearly all the compounds of At and Ra from which the hull is built are copies of like elements' compounds, so a missing competing phase is likelier than usual.", "Spin–orbit coupling, left out unless a result names it, is strong in At. In our r²SCAN tests it raised four astatides' formation energies by 0.2 eV per At atom, lowered KAtF₄'s by as much, and narrowed the astatides' gaps by up to 0.9 eV.", "The gap in r²SCAN is typically 20 to 30% too narrow, by our tests."], "structure": {"cell": {"a": 5.313, "c": 6.015}, "sites": [["Ra", "1a", 0, 0, 0], ["Ga", "1d", "1/3", "2/3", 0.5], ["At", "1f", "2/3", "1/3", 0.5], ["O", "6l", 0.0007, 0.3886, 0.6891]], "relaxed_in": "r²SCAN", "starting_structure": "a guess, made by putting other elements into another crystal's structure, with its cell estimated from like compounds, by learned potentials and a fit to DFT's volumes"}, "values": {"filled_shells": {"Ga 4s": {"electrons_per_atom": 0.5, "centre_eV": -5.11, "lower_mark_eV": -8.9, "upper_mark_eV": -4.5}, "Ga 4p": {"electrons_per_atom": 0.7, "centre_eV": -3.18, "lower_mark_eV": -5.9, "upper_mark_eV": -1.8}, "At 6p": {"electrons_per_atom": 1.6, "centre_eV": -4.96, "lower_mark_eV": -5.4, "upper_mark_eV": -4.0}, "O 2p": {"electrons_per_atom": 5.0, "centre_eV": -1.75, "lower_mark_eV": -5.0, "upper_mark_eV": -0.3}}, "shares_within_0.3_eV_of_the_valence_band_top_percent": {"O 2p": 95, "Ra 6d": 1, "the rest": 4}, "shares_within_0.3_eV_of_the_conduction_band_bottom_percent": {"O 2p": 66, "Ga 4s": 1, "the rest": 32}, "shares_of_the_highest_filled_state_percent": {"O 2p": 95, "the rest": 4}, "shares_of_the_lowest_empty_state_percent": {"O 2p": 62, "Ga 4s": 2, "the rest": 36}}, "ground_state": {"method": "r²SCAN", "program": "our DFT code", "energy_above_hull_meV_per_atom": 63, "magnetic_order": "none"}, "run_times": {"this_property": ["Our DFT code, r²SCAN single point with density of states, 2 runs (9 atoms, 144 k-points, 1,296-point k-mesh for the density of states): 20 to 29 s each on 16 vCPUs (Intel Xeon).", "Of these, the runs added for the analysis of the shells (methods run: r²SCAN) used 7.7 vCPU-minutes.", "Of these, the runs added for the analysis of the band edges (methods run: r²SCAN) used 5.3 vCPU-minutes.", "A calculation may also rest on runs that weren't added for it."]}}